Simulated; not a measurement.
{"formula": "Ba8In3", "space_group": "P-1", "property": "magnetic ground state among collinear orders", "method": {"name": "r²SCAN", "program": "dft", "known_error": "On metals with no moment on V to Ni or in an f shell in our tests, it told rightly whether a magnet has a net moment or is an antiferromagnet in 4 of 7, gave moments to 7 of 18 that have no magnetic order, and made weak magnets' moments several times too large. Its competing phases and elements may have used any of our builds. Put on one zero, their energies agreed within 0.13 meV per atom in nine of ten, but about one magnetic run in fifty ended in another state."}, "notes": ["The moments are spins alone, and a site's is that within a sphere whose radius is about 0.4 of its atom's shortest bond.", "A label such as Ba1 counts that element's sites, in the structure's order.", "The polarisation is averaged over about 0.1 eV."], "caution": "Some of these results are doubtful; see the notes after them.", "values": {"magnetic_order": "ferromagnetic", "kind_of_order_is_decided_in_this_method": false, "net_moment_μB_per_formula_unit": 1.0, "magnetisation_T": 0.023, "site_moments_μB": {"Ba1": 0.03, "Ba2": 0.05, "Ba3": 0.07, "Ba4": 0.05, "Ba5": 0.06, "Ba6": 0.05, "Ba7": 0.05, "Ba8": 0.07, "In1": -0.2, "In2": -0.06, "In3": -0.1, "In4": -0.13}, "spin_polarisation_at_fermi_level_percent": 98, "whole_band_gap_of_the_insulating_spin_eV": 0.23, "list_of_orders": [{"order": "parallel spins", "energy_meV_per_magnetic_atom": 0}, {"order": "spins opposed in none of the In1–In1 pairs at 10.76 Å and half at 10.85 Å", "energy_meV_per_magnetic_atom": 4.4}, {"order": "spins opposed in none of the In1–In1 pairs at 10.76 Å and all at 10.85 Å", "energy_meV_per_magnetic_atom": 7.4}, {"order": "spins opposed in all of the In1–In1 pairs at 10.76 Å and none at 10.85 Å", "energy_meV_per_magnetic_atom": 12.0}]}, "structure": {"cell": {"a": 10.76, "b": 10.76, "c": 10.846, "alpha": 70.13, "beta": 79.34, "gamma": 60.11}, "sites": [["Ba", "2i", 0.0207, 0.0978, 0.6474], ["Ba", "2i", 0.0495, 0.6212, 0.1121], ["Ba", "2i", 0.1252, 0.645, 0.6994], ["Ba", "2i", 0.2937, 0.0047, 0.1111], ["Ba", "2i", 0.3315, 0.2095, 0.7019], ["Ba", "2i", 0.3328, 0.2038, 0.3495], ["Ba", "2i", 0.3469, 0.7309, 0.8956], ["Ba", "2i", 0.403, 0.5634, 0.3336], ["In", "1a", 0, 0, 0], ["In", "1g", 0, 0.5, 0.5], ["In", "2i", 0.3403, 0.8338, 0.5027], ["In", "2i", 0.3387, 0.3386, 0.97]], "relaxed_in": "r²SCAN", "starting_structure": "a guess, made by putting other elements into another crystal's structure, and relaxing or resizing it with learned potentials"}, "ground_state": {"method": "r²SCAN", "program": "dft", "energy_above_hull_meV_per_atom": 7}, "notes_on_the_results": {"notes": ["By their coarse meshes of k-points, the list's energies can be several meV off.", "The magnetic order is undecided, since the lowest states are too close to rank with confidence. One of them has opposed spins and no net moment, and the values are for another. DFT often gives a metal weak moments that the real one lacks, so this one's may not be real.", "This is the lowest state found from ten collinear starts. The list's distances and energies, per magnetic atom, are from rougher runs with fewer k-points, on the structure relaxed from parallel spins. With the two compared states relaxed and with the full k-points, the best other state of short period (spins opposed in none of the pairs at 10.76 Å and all at 10.85 Å) lies 6.5 meV per magnetic atom higher. An order that turns over less often, as with two layers up and two down, or unevenly, as with one spin in four, lies closer to parallel spins, at +3.6 meV per magnetic atom with the full k-points, but isn't counted as the best other state. The list leaves out further states, from +13.7 up. The atoms that count as magnetic here are 5/6 of the In.", "It is a half-metal, with its gap in the minority spin."]}}